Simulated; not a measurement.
{"formula": "Ag7Ge", "space_group": "Fm-3m", "property": "plasma frequency and Fermi velocity", "method": {"name": "r²SCAN", "program": "The DFT code and BoltzTraP2 26.3.1", "known_error": "In our tests on 28 metals, its plasma frequencies missed the measured ones by 13% in the median and were mostly too high, most of all in the magnets Fe and FeSn, at 1.7 and 2.6 times the measured."}, "notes": ["BoltzTraP2 interpolated the bands from 816 irreducible k-points. The sums over the Fermi surface are at 300 K, without spin–orbit coupling. The plasma frequency is Drude's, unscreened. All electrons are taken to have one mean free path λ, which isn't calculated. Correlations that make electrons heavier are left out."], "structure": {"cell": {"a": 8.213}, "sites": [["Ag", "4a", 0, 0, 0], ["Ag", "24d", 0, 0.25, 0.25], ["Ge", "4b", 0.5, 0.5, 0.5]], "relaxed_in": "r²SCAN", "starting_structure": "a guess, made by putting other elements into a known structure and scaling its cell"}, "values": {"plasma_frequency_eV": 6.53, "rms_fermi_velocity_1e5_m_per_s": 9.96, "resistivity_times_mean_free_path_1e-16_ohm_m2": 12.1}, "ground_state": {"method": "r²SCAN", "program": "dft", "energy_above_hull_meV_per_atom": 69, "magnetic_order": "none"}, "notes_on_the_results": {"notes": ["On their own k-mesh, these sums have 0.28 states per eV and atom at the Fermi level."]}, "run_times": {"this_property": ["r²SCAN single point with band energies, 3 runs (8 atoms, 7×7×7 k-mesh): from 8 s (bands at 29 k-points) to 11 s (bands at 145 k-points) on 4 vCPUs (AMD EPYC), summing to 29 s.", "r²SCAN single point with band energies, 6 runs (8 atoms, 7×7×7 k-mesh): from 8 s (bands at 320 k-points) to 14 s (bands at 816 k-points) on 16 vCPUs (AMD EPYC), summing to 69 s.", "BoltzTraP2, band interpolation and Boltzmann transport, 5 runs (8 atoms, 3 bands): from 7 s (29 irreducible k-points) to 16 s (816 irreducible k-points) on 4 vCPUs (AMD EPYC), summing to 52 s.", "Together these used 24 vCPU-minutes."]}}